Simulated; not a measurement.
{"material": "amorphous Si₇₀Y₂₅Al₅ oxynitride with 26% N", "family": "silicate, aluminate and oxynitride glasses", "design": {"Al": 5, "Mg": 0, "Sr": 0, "La": 0, "Y": 25, "Sc": 0, "Ta": 0, "Ti": 0, "nitrogen": 26}, "nominal_atomic_percent": {"Si": 26.54, "Y": 9.48, "Al": 1.9, "O": 45.94, "N": 16.14}, "method": "One small cell of this glass, which a learned potential quenched from the melt. r²SCAN in the DFT code relaxed the atoms without spin, in a cell whose volume the potential had set, and HSE06 was run on the result. A gap lies between a cell's highest filled and lowest empty levels at Γ, so tail and defect states count. The formation energy is from the elements' crystals and O₂ and N₂ molecules, with no correction. The quench is many orders of magnitude faster than any real melt's, and the glass has no hydrogen or pores, so a deposited film may be denser or lighter. This composition may crystallise, unmix or lose nitrogen when it is really melted.", "check_against_measurements": "None of these values has been checked against measurements.", "atoms_in_the_cell": {"Al": 1, "N": 13, "O": 36, "Si": 21, "Y": 8}, "shows_crystalline_order": false, "formation_energy_ev_per_atom": -2.618, "r2scan_gap_ev": 3.794, "hse06_gap_ev": 4.708, "relaxation": {"converged": true, "steps": 10, "energy_change_ev": -0.114, "largest_force_left_ev_per_angstrom": 0.037}, "structure_from_the_learned_potential": {"cubic_cell_side_angstrom": 10.111, "positions_angstrom": {"Al": [[7.579, 2.032, 2.238]], "N": [[7.251, 9.573, 7.198], [8.663, 7.401, 5.818], [0.615, 1.958, 7.112], [9.912, 5.275, 10.033], [3.225, 10.01, 4.284], [5.674, 1.315, 5.663], [5.442, 9.541, 2.543], [10.05, 3.472, 4.828], [6.075, 7.097, 6.747], [6.018, 2.541, 1.264], [1.194, 8.794, 5.948], [9.041, 3.074, 1.855], [8.173, 7.109, 8.523]], "O": [[1.074, 0.204, 9.141], [3.397, 7.83, 2.366], [4.619, 7.734, 4.651], [4.181, 9.397, 6.722], [7.191, 2.474, 3.843], [3.669, 8.788, 9.912], [7.233, 9.534, 4.548], [6.204, 4.228, 5.506], [2.728, 2.9, 8.678], [4.653, 2.883, 3.731], [2.428, 0.972, 1.624], [7.659, 7.746, 2.895], [8.93, 5.367, 3.327], [3.253, 6.207, 0.121], [1.18, 4.136, 2.509], [9.638, 4.859, 7.286], [1.371, 7.986, 0.74], [8.046, 0.31, 2.182], [6.403, 6.857, 0.345], [7.848, 3.482, 9.537], [0.574, 7.081, 7.791], [8.728, 0.897, 8.96], [3.619, 3.616, 1.644], [8.492, 1.366, 5.842], [3.556, 7.047, 7.299], [6.812, 9.285, 9.771], [1.984, 4.122, 6.414], [0.8, 6.119, 5.278], [8.939, 8.272, 0.691], [3.118, 1.786, 6.173], [0.725, 8.914, 3.197], [0.262, 2.65, 9.758], [5.31, 4.084, 9.163], [6.147, 1.484, 8.969], [0.784, 1.04, 4.495], [5.822, 5.024, 2.726]], "Si": [[0.191, 7.44, 6.091], [1.457, 9.591, 4.504], [5.12, 3.682, 2.266], [7.248, 0.28, 8.672], [4.214, 8.783, 3.417], [0.509, 4.676, 5.968], [5.964, 2.825, 4.807], [7.581, 7.816, 7.022], [7.596, 7.817, 10.005], [2.213, 2.705, 7.191], [7.089, 9.273, 2.947], [9.764, 3.979, 3.139], [6.309, 2.986, 9.722], [4.11, 0.588, 5.69], [9.221, 3.726, 0.261], [0.13, 1.425, 8.645], [9.553, 6.026, 8.503], [4.626, 7.784, 6.314], [2.957, 7.668, 0.8], [7.162, 0.419, 5.783], [9.964, 1.919, 5.566]], "Y": [[5.164, 6.168, 8.845], [9.781, 7.074, 2.25], [4.479, 0.514, 0.791], [6.937, 6.039, 4.384], [2.163, 8.65, 8.064], [0.424, 10.009, 1.198], [2.474, 2.391, 3.238], [2.148, 4.247, 0.202]]}}, "structure_relaxed_by_dft": {"cubic_cell_side_angstrom": 10.111, "positions_angstrom": {"Al": [[7.577, 2.018, 2.236]], "N": [[7.244, 9.556, 7.189], [8.647, 7.363, 5.807], [0.609, 2.003, 7.107], [9.912, 5.252, 10.014], [3.208, 10.032, 4.307], [5.673, 1.3, 5.662], [5.446, 9.55, 2.585], [9.992, 3.494, 4.823], [6.057, 7.086, 6.747], [6.018, 2.516, 1.267], [1.162, 8.811, 5.964], [9.007, 3.098, 1.857], [8.153, 7.082, 8.517]], "O": [[1.092, 0.218, 9.117], [3.366, 7.879, 2.38], [4.6, 7.751, 4.663], [4.177, 9.388, 6.735], [7.211, 2.437, 3.847], [3.692, 8.791, 9.927], [7.294, 9.56, 4.537], [6.202, 4.203, 5.5], [2.69, 2.997, 8.653], [4.668, 2.848, 3.712], [2.463, 0.965, 1.634], [7.65, 7.753, 2.885], [8.925, 5.379, 3.309], [3.253, 6.226, 0.133], [1.173, 4.142, 2.523], [9.657, 4.868, 7.277], [1.387, 7.999, 0.711], [8.044, 0.301, 2.147], [6.379, 6.873, 0.346], [7.85, 3.458, 9.525], [0.555, 7.084, 7.791], [8.741, 0.882, 8.92], [3.618, 3.626, 1.647], [8.478, 1.376, 5.876], [3.545, 7.036, 7.306], [6.833, 9.289, 9.777], [1.999, 4.12, 6.331], [0.804, 6.139, 5.274], [8.946, 8.238, 0.678], [3.126, 1.764, 6.239], [0.744, 8.952, 3.205], [0.261, 2.618, 9.786], [5.309, 4.052, 9.166], [6.16, 1.47, 8.962], [0.783, 1.074, 4.506], [5.84, 4.999, 2.717]], "Si": [[0.169, 7.444, 6.095], [1.446, 9.616, 4.528], [5.123, 3.673, 2.263], [7.26, 0.265, 8.659], [4.191, 8.805, 3.443], [0.504, 4.689, 5.942], [5.973, 2.803, 4.799], [7.57, 7.792, 7.013], [7.591, 7.801, 10.005], [2.199, 2.742, 7.175], [7.111, 9.283, 2.949], [9.747, 3.992, 3.13], [6.313, 2.969, 9.727], [4.111, 0.583, 5.719], [9.216, 3.711, 0.257], [0.135, 1.434, 8.632], [9.542, 6.02, 8.501], [4.608, 7.773, 6.327], [2.975, 7.686, 0.81], [7.17, 0.409, 5.785], [9.938, 1.945, 5.573]], "Y": [[5.195, 6.134, 8.831], [9.747, 7.106, 2.301], [4.571, 0.479, 0.798], [6.934, 6.011, 4.39], [2.162, 8.609, 8.08], [0.48, 10.003, 1.169], [2.496, 2.4, 3.238], [2.142, 4.284, 0.217]]}}, "run_times": ["a learned potential's quench at 7 K/ps in LAMMPS, 4 melts to a run, 4 runs (398 to 401 atoms): 5,763 to 5,830 s each on 4 vCPUs (AMD EPYC).", "a learned potential's quench of 6 small cells in LAMMPS (79 atoms): 342 s on 4 vCPUs (AMD EPYC).", "r²SCAN relaxation, 6 runs (79 to 82 atoms): 29 to 80 s each on 16 vCPUs (AMD EPYC, Intel Xeon).", "r²SCAN single point, 6 runs (79 to 82 atoms): 6 to 14 s each on 16 vCPUs (AMD EPYC, Intel Xeon).", "HSE06 single point, 6 runs (79 to 82 atoms): 12 to 39 s each on 16 vCPUs (AMD EPYC, Intel Xeon)."]}